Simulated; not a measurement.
{"material": "R-3m BaSiF₆(11-20) on C2/c Y₂GeO₅(10-1)", "family": "junctions of semiconductors and insulators", "design": {"substrate": "Y2GeO5", "film": "BaSiF6", "fit": 1}, "method": "One abrupt interface between two stoichiometric slabs in vacuum, at 0 K, with the film strained to the substrate. Indices are on the axes of each space group's standard setting. Each crystal was relaxed beforehand in r²SCAN+rVV10 in VASP. The learned potential PET-MAD ranked its faces and endings, and with D3 chose the arrangement, and but for magnetic metals and some other magnets set the film's thinning and inner displacements and each slab's far face, which DFT holds as they are. r²SCAN+rVV10 in our DFT code (PAW, 480 eV, dipole correction) relaxed up to 6 Å on each side of the interface, and the same atoms of each slab alone, for up to three pairs of endings. The values are those of the pair with the highest work of separation less the cost of its two cuts, which is the potential's less what the bare slabs gain in DFT. Band edges are those of the unstrained bulk crystals in HSE06, plus any spin–orbit shift from r²SCAN in VASP, lined up by the atoms' potentials in each slab's middle, and followed to the interface along any field there.", "check_against_measurements": {"summary": "The valence offsets were compared with published measurements on 103 pairs, whatever face was measured, and the conduction offsets on 40, many of them derived from measured gaps. They were 0.91 and 0.93 eV off (root mean square). Half of the valence offsets were within 0.38 eV, but 19 missed by over 1 eV, and the worst by 3.9 eV. Sorted afterwards, those with a face that is said to be made neutral by a partly filled plane, or with a warning of a field, did no better than predicting no change, and those with a gap of over 6 eV were about 1.2 eV off. The work and the dipole are unchecked. About a fifth of the library was added after this comparison: most of its magnets, ordered alloys and semimetals, every crystal of over 24 atoms, and those with Pr, Nd or a noble gas.", "properties": {"valence offset": {"bar": "missed, with a mean error in a change of 0.92 eV, against a bar of 0.35 and 1.76 for predicting no change", "least_change_taken_as_resolved": "0.95 eV"}, "conduction offset": {"bar": "missed, with a mean error in a change of 0.70 eV, against a bar of 0.35 and 1.42 for predicting no change", "least_change_taken_as_resolved": "0.95 eV"}}}, "known_limit": "Our DFT code often warns that a k-mesh, which is shifted off Γ, lacks the crystal's symmetry. For 107 bulk crystals with that warning, the HSE06 gaps were within 0.1 eV of VASP's. Its effect on the slabs is untested.", "warnings": ["Only those faces of Y₂GeO₅ that have small cells were tried, so it may have one of lower energy.", "Nothing tests how far the two crystals would react in time, or whether this interface could be grown. Other faces, endings or oxygen contents can give very different values."], "substrate": {"formula": "Y2GeO5", "space_group": "C2/c", "lattice_lengths_A": [14.874, 6.804, 10.409], "face": "(10-1)", "cells_in_the_ending": 1, "outer_planes_before_relaxing": "O₂, Y₂O₂ at 0.4 Å, Ge₂O₂ at 1.0 Å, Y₂O₂ at 1.9 Å", "on_the_relaxed_bare_face": "each element's outermost atom lies at a depth of 0.0 Å for O, 0.7 Å for Y and 0.9 Å for Ge", "hse06_gap_eV": 5.86, "r2scan_rvv10_gap_without_spin_orbit_coupling_eV": 4.73, "spin_orbit_coupling_included": true, "bare_ionisation_energy_eV": 8.14, "bare_electron_affinity_eV": 2.28}, "film": {"formula": "BaSiF6", "space_group": "R-3m", "lattice_lengths_A": [7.131, 7.131, 6.939], "face": "(11-20)", "cells_in_the_ending": 1, "outer_planes_before_relaxing": "F₂, BaSiF₂ at 1.2 Å, F₂ at 2.4 Å", "on_the_relaxed_bare_face": "each element's outermost atom lies at a depth of 0.0 Å for F, 1.1 Å for Si and 1.3 Å for Ba", "note": "The lattice lengths are the unstrained crystal's, and the bare levels the strained film's.", "hse06_gap_eV": 10.32, "r2scan_rvv10_gap_without_spin_orbit_coupling_eV": 8.84, "spin_orbit_coupling_included": true, "bare_ionisation_energy_eV": 10.48, "bare_electron_affinity_eV": 0.17}, "fit": "3 cells of BaSiF₆(11-20) on 1 of Y₂GeO₅(10-1), with [0001] along [010], in 87.6 Å² and 272 atoms; the film is strained by +4.3% and −1.9% in the plane and −1.1% along its normal", "values": {"valence_offset_eV": -2.75, "conduction_offset_eV": 1.7, "work_of_separation_J_per_m2": 0.71, "shortest_distance_across_A": 2.35, "interface_dipole_eV": -0.41, "alignment": "straddling (type I), with the lower conduction edge in Y₂GeO₅ and the higher valence edge in Y₂GeO₅"}, "standard_errors": {}, "definitions": {"valence_offset_eV": "The film's valence edge less the substrate's.", "conduction_offset_eV": "The film's conduction edge less the substrate's.", "work_of_separation_J_per_m2": "The energy to part the interface into two relaxed slabs, with the film still strained.", "shortest_distance_across_A": "The shortest distance between an atom of the substrate and one of the film.", "interface_dipole_eV": "How far joining raises the film's levels against the substrate's, from where a common vacuum level puts them."}, "search": ["the learned potential PET-MAD, with D3's dispersion, relaxed 32 placings, and has a work of separation of 0.76 J/m² for this one", "Y₂GeO₅ ends, before relaxing and in one cell of its face, in O₂, Y₂O₂ at 0.4 Å, Ge₂O₂ at 1.0 Å, Y₂O₂ at 1.9 Å", "BaSiF₆ ends, before relaxing and in one cell of its face, in F₂, BaSiF₂ at 1.2 Å, F₂ at 2.4 Å"], "other_endings": [], "bonding": "shortest distance across 2.35 Å (F–Y, the film's atom first); contacts within 1.17 times their covalent radii and 0.7 Å of both atoms' shortest: F–Y 6.8 per nm² at 2.35–2.76 Å, Ba–O 5.7 per nm² at 2.59–2.85 Å, Ba–Ge 1.1 per nm² at 3.31 Å", "structure": {"cell_A": [[6.804, 0.0, 0.0], [0.0, 12.879, 0.0], [0.0, 0.0, 56.0]], "symbols": "O O O O Y Y O O Ge Ge Y Y O O O O O O O O Y Y Ge Ge O O Y Y O O O O O O O O Y Y O O Ge Ge Y Y O O O O O O O O Y Y Ge Ge O O Y Y O O O O O O O O Y Y O O Ge Ge Y Y O O O O O O O O Y Y Ge Ge O O Y Y O O O O O O O O Y Y O O Ge Ge Y Y O O O O O O O O Y Y Ge Ge O O Y Y O O O O F F Ba Si F F F F F F Ba Si F F F F F F Ba Si F F F F F F Ba Si F F F F F F Ba Si F F F F F F Ba Si F F F F F F Ba Si F F F F F F Ba Si F F F F F F Ba Si F F F F F F Ba Si F F F F F F Ba Si F F F F F F Ba Si F F F F F F Ba Si F F F F F F Ba Si F F F F F F Ba Si F F F F F F Ba Si F F F F F F Ba Si F F F F F F Ba Si F F F F", "substrate_atoms": 128, "positions_from_the_learned_potential_A": [[1.63, 6.47, 7.6], [1.79, 0.03, 7.6], [0.5, 9.28, 7.43], [2.93, 2.85, 7.45], [1.6, 4.4, 8.19], [1.81, 10.84, 8.19], [3.9, 10.44, 8.49], [6.31, 4.01, 8.49], [0.85, 7.83, 8.32], [2.56, 1.39, 8.34], [5.95, 1.99, 9.29], [4.25, 8.42, 9.3], [1.99, 8.57, 9.51], [1.4, 2.13, 9.51], [3.96, 0.9, 9.31], [6.25, 7.34, 9.29], [6.32, 12.65, 9.89], [3.88, 6.21, 9.89], [1.36, 4.98, 10.39], [2.04, 11.42, 10.38], [4.31, 11.71, 10.26], [5.9, 5.28, 10.26], [2.77, 5.74, 11.16], [0.63, 12.18, 11.15], [6.06, 3.07, 11.13], [4.14, 9.51, 11.13], [1.75, 9.24, 11.66], [1.66, 2.79, 11.66], [3.41, 4.28, 11.88], [6.8, 10.72, 11.88], [2.37, 7.05, 12.19], [1.04, 0.61, 12.19], [4.43, 12.03, 12.55], [5.78, 5.59, 12.55], [3.41, 1.9, 12.9], [6.79, 8.34, 12.9], [5.05, 9.83, 13.11], [5.15, 3.39, 13.11], [0.67, 3.07, 13.59], [2.73, 9.5, 13.59], [4.05, 0.45, 13.64], [6.16, 6.89, 13.64], [2.51, 7.35, 14.41], [0.89, 0.91, 14.41], [5.44, 1.17, 14.47], [4.77, 7.61, 14.47], [0.49, 6.39, 14.87], [2.91, 12.83, 14.87], [2.91, 5.19, 14.98], [0.49, 11.63, 14.98], [4.77, 10.41, 15.38], [5.44, 3.97, 15.38], [0.89, 4.23, 15.44], [2.51, 10.67, 15.44], [6.16, 11.14, 16.21], [4.05, 4.7, 16.21], [2.73, 8.52, 16.26], [0.67, 2.08, 16.26], [5.15, 1.76, 16.75], [5.05, 8.2, 16.75], [6.79, 9.68, 16.96], [3.41, 3.24, 16.96], [5.75, 12.45, 17.26], [4.46, 6.01, 17.26], [1.05, 4.54, 17.69], [2.35, 10.98, 17.69], [0.01, 7.31, 18.0], [3.39, 0.87, 18.0], [1.65, 2.36, 18.21], [1.75, 8.8, 18.21], [4.07, 8.48, 18.69], [6.13, 2.04, 18.69], [0.65, 5.86, 18.74], [2.75, 12.3, 18.74], [5.91, 12.76, 19.51], [4.29, 6.32, 19.51], [2.03, 6.58, 19.57], [1.37, 0.14, 19.57], [3.89, 11.8, 19.98], [6.31, 5.36, 19.98], [6.31, 10.6, 20.08], [3.89, 4.16, 20.08], [1.37, 2.94, 20.48], [2.03, 9.38, 20.48], [4.29, 9.64, 20.55], [5.91, 3.2, 20.55], [2.75, 3.67, 21.32], [0.65, 10.11, 21.32], [6.13, 1.05, 21.36], [4.07, 7.49, 21.36], [1.75, 7.17, 21.85], [1.65, 0.73, 21.85], [3.43, 2.2, 21.99], [6.77, 8.65, 22.0], [2.35, 4.98, 22.37], [1.05, 11.4, 22.39], [4.29, 9.96, 22.72], [5.88, 3.46, 22.79], [3.36, 12.71, 23.15], [0.09, 6.27, 23.16], [5.03, 7.75, 23.26], [5.16, 1.27, 23.29], [0.7, 1.03, 23.85], [2.68, 7.52, 23.84], [4.03, 11.23, 23.84], [6.16, 4.81, 23.8], [2.4, 5.4, 24.67], [0.97, 11.75, 24.71], [5.52, 11.95, 24.48], [4.7, 5.57, 24.42], [0.24, 4.48, 25.3], [3.07, 10.98, 25.3], [2.74, 3.22, 25.11], [0.75, 9.51, 25.38], [4.82, 8.82, 25.16], [5.28, 1.83, 25.53], [0.82, 2.1, 25.77], [2.73, 8.57, 25.86], [6.1, 9.15, 26.3], [3.86, 2.59, 26.31], [3.17, 6.5, 26.38], [0.41, 0.03, 26.5], [5.01, 12.49, 26.65], [5.18, 5.79, 26.64], [6.12, 7.67, 27.22], [2.98, 1.2, 26.9], [5.8, 10.53, 27.3], [4.32, 3.88, 27.37], [5.89, 7.08, 48.57], [1.52, 1.55, 48.57], [1.44, 6.47, 47.29], [2.57, 2.17, 47.44], [1.63, 3.6, 47.41], [5.79, 5.03, 47.41], [1.57, 1.52, 46.2], [5.84, 7.12, 46.2], [1.29, 5.01, 44.98], [6.13, 3.61, 44.98], [3.71, 4.32, 43.84], [0.31, 4.31, 43.79], [6.12, 5.68, 43.8], [1.3, 2.95, 43.79], [6.11, 3.62, 42.61], [1.3, 5.01, 42.61], [5.84, 7.15, 41.46], [1.58, 1.47, 41.46], [1.44, 6.47, 40.27], [2.58, 2.17, 40.27], [1.59, 3.53, 40.28], [5.83, 5.1, 40.27], [1.58, 1.47, 39.08], [5.84, 7.16, 39.08], [1.3, 5.01, 37.94], [6.11, 3.61, 37.93], [3.71, 4.32, 36.75], [0.31, 4.31, 36.74], [6.12, 5.68, 36.75], [1.3, 2.95, 36.74], [6.11, 3.62, 35.56], [1.3, 5.01, 35.56], [5.84, 7.15, 34.41], [1.58, 1.47, 34.41], [1.41, 6.49, 33.21], [2.6, 2.15, 33.22], [1.62, 3.54, 33.18], [5.8, 5.1, 33.15], [1.63, 1.47, 32.03], [5.8, 7.16, 32.0], [1.04, 4.95, 30.53], [6.12, 3.33, 30.18], [3.71, 4.33, 29.87], [0.5, 4.03, 29.21], [6.15, 5.26, 28.79], [1.58, 2.79, 29.63], [0.07, 3.06, 27.86], [1.63, 4.76, 28.25], [1.36, 11.37, 48.57], [3.78, 5.84, 48.57], [3.71, 10.76, 47.29], [4.84, 6.47, 47.44], [3.9, 7.9, 47.41], [1.25, 9.33, 47.41], [3.84, 5.81, 46.2], [1.31, 11.41, 46.2], [3.56, 9.31, 44.98], [1.59, 7.9, 44.98], [5.98, 8.61, 43.84], [2.58, 8.61, 43.79], [1.58, 9.97, 43.8], [3.57, 7.24, 43.79], [1.58, 7.91, 42.61], [3.57, 9.31, 42.61], [1.3, 11.45, 41.46], [3.85, 5.76, 41.46], [3.71, 10.76, 40.27], [4.84, 6.46, 40.27], [3.85, 7.82, 40.28], [1.3, 9.39, 40.27], [3.84, 5.77, 39.08], [1.3, 11.45, 39.08], [3.57, 9.3, 37.94], [1.58, 7.91, 37.93], [5.98, 8.61, 36.75], [2.58, 8.61, 36.74], [1.59, 9.97, 36.75], [3.57, 7.24, 36.74], [1.58, 7.91, 35.56], [3.57, 9.31, 35.56], [1.3, 11.45, 34.41], [3.85, 5.76, 34.41], [3.68, 10.74, 33.27], [4.83, 6.48, 33.23], [3.84, 7.85, 33.23], [1.29, 9.36, 33.22], [3.78, 5.83, 32.04], [1.28, 11.41, 32.02], [3.63, 9.35, 30.59], [1.65, 7.96, 30.64], [6.05, 8.87, 29.62], [2.64, 8.63, 29.43], [1.69, 10.06, 29.42], [3.65, 7.25, 29.45], [1.64, 8.01, 28.24], [3.59, 9.25, 28.15], [3.63, 2.79, 48.57], [6.05, 10.14, 48.57], [5.98, 2.17, 47.29], [0.31, 10.76, 47.44], [6.16, 12.19, 47.41], [3.52, 0.74, 47.41], [6.11, 10.11, 46.2], [3.58, 2.83, 46.2], [5.83, 0.72, 44.98], [3.86, 12.2, 44.98], [1.44, 0.03, 43.84], [4.84, 0.02, 43.79], [3.85, 1.39, 43.8], [5.84, 11.54, 43.79], [3.84, 12.21, 42.61], [5.84, 0.72, 42.61], [3.57, 2.86, 41.46], [6.11, 10.05, 41.46], [5.98, 2.17, 40.27], [0.31, 10.75, 40.27], [6.12, 12.12, 40.28], [3.57, 0.8, 40.27], [6.11, 10.06, 39.08], [3.57, 2.87, 39.08], [5.84, 0.71, 37.94], [3.85, 12.2, 37.93], [1.44, 0.03, 36.75], [4.84, 0.02, 36.74], [3.85, 1.38, 36.75], [5.83, 11.54, 36.74], [3.84, 12.21, 35.56], [5.84, 0.72, 35.56], [3.57, 2.86, 34.41], [6.11, 10.05, 34.41], [6.02, 2.14, 33.28], [0.3, 10.75, 33.22], [6.11, 12.11, 33.23], [3.6, 0.8, 33.26], [6.08, 10.03, 32.06], [3.64, 2.86, 32.06], [5.81, 0.81, 30.98], [3.88, 12.14, 31.05], [1.43, 0.05, 29.13], [4.81, 0.02, 29.92], [3.73, 1.29, 29.85], [5.92, 11.63, 29.87], [3.89, 12.06, 28.69], [5.65, 0.74, 28.6]], "relaxed_positions_A": [[1.63, 6.47, 7.6], [1.79, 0.03, 7.6], [0.5, 9.28, 7.43], [2.93, 2.85, 7.45], [1.6, 4.4, 8.19], [1.81, 10.84, 8.19], [3.9, 10.44, 8.49], [6.31, 4.01, 8.49], [0.85, 7.83, 8.32], [2.56, 1.39, 8.34], [5.95, 1.99, 9.29], [4.25, 8.42, 9.3], [1.99, 8.57, 9.51], [1.4, 2.13, 9.51], [3.96, 0.9, 9.31], [6.25, 7.34, 9.29], [6.32, 12.65, 9.89], [3.88, 6.21, 9.89], [1.36, 4.98, 10.39], [2.04, 11.42, 10.38], [4.31, 11.71, 10.26], [5.9, 5.28, 10.26], [2.77, 5.74, 11.16], [0.63, 12.18, 11.15], [6.06, 3.07, 11.13], [4.14, 9.51, 11.13], [1.75, 9.24, 11.66], [1.66, 2.79, 11.66], [3.41, 4.28, 11.88], [6.8, 10.72, 11.88], [2.37, 7.05, 12.19], [1.04, 0.61, 12.19], [4.43, 12.03, 12.55], [5.78, 5.59, 12.55], [3.41, 1.9, 12.9], [6.79, 8.34, 12.9], [5.05, 9.83, 13.11], [5.15, 3.39, 13.11], [0.67, 3.07, 13.59], [2.73, 9.5, 13.59], [4.05, 0.45, 13.64], [6.16, 6.89, 13.64], [2.51, 7.35, 14.41], [0.89, 0.91, 14.41], [5.44, 1.17, 14.47], [4.77, 7.61, 14.47], [0.49, 6.39, 14.87], [2.91, 12.83, 14.87], [2.91, 5.19, 14.98], [0.49, 11.63, 14.98], [4.77, 10.41, 15.38], [5.44, 3.97, 15.38], [0.89, 4.23, 15.44], [2.51, 10.67, 15.44], [6.16, 11.14, 16.21], [4.05, 4.7, 16.21], [2.73, 8.52, 16.26], [0.67, 2.08, 16.26], [5.15, 1.76, 16.75], [5.05, 8.2, 16.75], [6.79, 9.68, 16.96], [3.41, 3.24, 16.96], [5.75, 12.45, 17.26], [4.46, 6.01, 17.26], [1.05, 4.54, 17.69], [2.35, 10.98, 17.69], [0.01, 7.31, 18.0], [3.39, 0.87, 18.0], [1.65, 2.36, 18.21], [1.75, 8.8, 18.21], [4.07, 8.48, 18.69], [6.13, 2.04, 18.69], [0.65, 5.86, 18.74], [2.75, 12.3, 18.74], [5.91, 12.76, 19.51], [4.29, 6.32, 19.51], [2.03, 6.58, 19.57], [1.37, 0.14, 19.57], [3.89, 11.8, 19.98], [6.31, 5.36, 19.98], [6.31, 10.6, 20.08], [3.89, 4.16, 20.08], [1.37, 2.94, 20.48], [2.03, 9.38, 20.48], [4.29, 9.64, 20.55], [5.91, 3.2, 20.55], [2.75, 3.67, 21.32], [0.65, 10.11, 21.32], [6.13, 1.05, 21.36], [4.07, 7.49, 21.36], [1.75, 7.17, 21.85], [1.65, 0.73, 21.85], [3.42, 2.2, 22.02], [6.78, 8.65, 22.03], [2.35, 4.98, 22.38], [1.05, 11.4, 22.4], [4.27, 9.95, 22.73], [5.88, 3.45, 22.8], [3.36, 12.7, 23.17], [0.09, 6.27, 23.18], [5.03, 7.74, 23.26], [5.16, 1.27, 23.28], [0.7, 1.04, 23.85], [2.68, 7.53, 23.85], [4.04, 11.23, 23.84], [6.15, 4.81, 23.8], [2.38, 5.41, 24.66], [1.0, 11.77, 24.7], [5.53, 11.95, 24.48], [4.68, 5.57, 24.42], [0.22, 4.48, 25.31], [3.09, 10.99, 25.32], [2.72, 3.23, 25.14], [0.77, 9.54, 25.4], [4.83, 8.82, 25.16], [5.26, 1.83, 25.53], [0.8, 2.11, 25.76], [2.74, 8.57, 25.84], [6.12, 9.16, 26.3], [3.85, 2.59, 26.32], [3.17, 6.51, 26.39], [0.4, 0.05, 26.5], [5.01, 12.48, 26.64], [5.17, 5.79, 26.64], [6.13, 7.67, 27.21], [2.98, 1.19, 26.91], [5.79, 10.52, 27.31], [4.34, 3.87, 27.37], [5.9, 7.08, 48.56], [1.52, 1.55, 48.55], [1.44, 6.46, 47.28], [2.58, 2.17, 47.42], [1.63, 3.6, 47.4], [5.79, 5.03, 47.39], [1.58, 1.52, 46.18], [5.85, 7.12, 46.19], [1.3, 5.01, 44.97], [6.13, 3.61, 44.97], [3.71, 4.32, 43.82], [0.31, 4.31, 43.77], [6.12, 5.67, 43.79], [1.31, 2.95, 43.78], [6.11, 3.62, 42.59], [1.31, 5.01, 42.59], [5.84, 7.15, 41.45], [1.58, 1.46, 41.44], [1.44, 6.46, 40.26], [2.58, 2.16, 40.26], [1.59, 3.53, 40.26], [5.84, 5.09, 40.25], [1.58, 1.47, 39.07], [5.84, 7.16, 39.07], [1.31, 5.0, 37.93], [6.12, 3.61, 37.92], [3.71, 4.32, 36.73], [0.31, 4.31, 36.73], [6.12, 5.67, 36.74], [1.3, 2.95, 36.73], [6.11, 3.62, 35.54], [1.31, 5.01, 35.54], [5.84, 7.15, 34.4], [1.58, 1.46, 34.39], [1.41, 6.49, 33.15], [2.6, 2.14, 33.2], [1.62, 3.54, 33.17], [5.81, 5.09, 33.15], [1.63, 1.47, 32.02], [5.81, 7.16, 32.0], [1.04, 4.95, 30.54], [6.13, 3.34, 30.21], [3.72, 4.32, 29.84], [0.5, 4.03, 29.22], [6.15, 5.25, 28.8], [1.58, 2.8, 29.65], [0.07, 3.05, 27.89], [1.64, 4.75, 28.26], [1.36, 11.37, 48.56], [3.79, 5.84, 48.55], [3.71, 10.76, 47.28], [4.84, 6.46, 47.42], [3.9, 7.89, 47.4], [1.25, 9.32, 47.39], [3.84, 5.81, 46.18], [1.31, 11.41, 46.19], [3.56, 9.3, 44.97], [1.59, 7.9, 44.97], [5.98, 8.61, 43.82], [2.58, 8.6, 43.77], [1.58, 9.97, 43.79], [3.57, 7.24, 43.78], [1.58, 7.91, 42.59], [3.57, 9.3, 42.59], [1.31, 11.44, 41.45], [3.85, 5.76, 41.44], [3.71, 10.75, 40.26], [4.85, 6.46, 40.26], [3.86, 7.82, 40.26], [1.3, 9.39, 40.25], [3.85, 5.76, 39.07], [1.31, 11.45, 39.07], [3.57, 9.29, 37.93], [1.58, 7.9, 37.92], [5.98, 8.61, 36.73], [2.58, 8.6, 36.73], [1.59, 9.97, 36.74], [3.57, 7.24, 36.73], [1.58, 7.91, 35.54], [3.57, 9.3, 35.54], [1.31, 11.44, 34.4], [3.85, 5.76, 34.39], [3.69, 10.72, 33.23], [4.83, 6.48, 33.21], [3.85, 7.85, 33.21], [1.29, 9.35, 33.23], [3.79, 5.81, 32.03], [1.29, 11.4, 32.01], [3.64, 9.35, 30.62], [1.65, 7.97, 30.69], [6.05, 8.87, 29.6], [2.64, 8.62, 29.47], [1.69, 10.06, 29.44], [3.65, 7.24, 29.5], [1.64, 7.98, 28.3], [3.58, 9.22, 28.18], [3.63, 2.78, 48.56], [6.05, 10.13, 48.55], [5.98, 2.17, 47.28], [0.31, 10.75, 47.42], [6.17, 12.19, 47.4], [3.52, 0.74, 47.39], [6.11, 10.1, 46.18], [3.58, 2.82, 46.19], [5.83, 0.72, 44.97], [3.86, 12.19, 44.97], [1.44, 0.02, 43.82], [4.85, 0.02, 43.77], [3.85, 1.38, 43.79], [5.84, 11.53, 43.78], [3.85, 12.2, 42.59], [5.84, 0.72, 42.59], [3.57, 2.86, 41.45], [6.12, 10.05, 41.44], [5.98, 2.17, 40.26], [0.31, 10.75, 40.26], [6.12, 12.11, 40.26], [3.57, 0.8, 40.25], [6.11, 10.06, 39.07], [3.57, 2.86, 39.07], [5.84, 0.71, 37.93], [3.85, 12.2, 37.92], [1.44, 0.02, 36.73], [4.85, 0.02, 36.73], [3.86, 1.38, 36.74], [5.84, 11.53, 36.73], [3.85, 12.2, 35.54], [5.84, 0.72, 35.54], [3.57, 2.86, 34.4], [6.12, 10.05, 34.39], [6.02, 2.13, 33.23], [0.3, 10.75, 33.2], [6.11, 12.11, 33.21], [3.61, 0.79, 33.25], [6.09, 10.03, 32.05], [3.64, 2.86, 32.06], [5.81, 0.81, 30.97], [3.89, 12.13, 31.05], [1.44, 0.06, 29.03], [4.81, 0.01, 29.92], [3.74, 1.29, 29.85], [5.94, 11.64, 29.88], [3.9, 12.05, 28.69], [5.65, 0.73, 28.6]], "largest_force_eV_per_A": 0.14}, "run_times": ["structure search with the learned potential PET-MAD and D3 (272 atoms): 1,474 s on 16 vCPUs (AMD EPYC).", "r²SCAN+rVV10 potentials and edges of a bulk crystal in our DFT code, 2 runs (8 to 32 atoms): 7 to 24 s each on 16 vCPUs (Intel Xeon).", "HSE06 band edges of a bulk crystal in our DFT code (32 atoms): 8 s on 60 vCPUs (AMD EPYC).", "HSE06 band edges of a bulk crystal in our DFT code (8 atoms): 8 s on 16 vCPUs (AMD EPYC).", "r²SCAN+rVV10 relaxation of a slab in our DFT code, 3 runs (128 to 272 atoms): 129 to 2,096 s each on 16 vCPUs (AMD EPYC).", "r²SCAN+rVV10 single point of a slab in our DFT code, 3 runs (128 to 272 atoms): 145 to 477 s each on 16 vCPUs (AMD EPYC, Intel Xeon)."]}